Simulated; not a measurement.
{"series": "The slip by 1/2[1 -1 0] on (1 1 1) in L1₂ Cu3Au, by normal strain", "what_changes": "the normal strain", "about": "These values are gathered from the members' own records, and the series may have further members that aren't given here. A pair of members is compared in the methods that have both. The methods disagree on it if two put it in opposite orders, each by more than any stated margin, and it's otherwise too close to tell if one is within that margin. Signs are counted likewise. A percentage is null where the mean size is within the margin. Agreement between methods doesn't show that they're right.", "quantities": [{"quantity": "the highest energy on the straight path, in mJ/m²", "methods_and_checks": [{"for": ["−3% of normal strain", "+3% of normal strain"], "about": "r²SCAN relaxed a member in the DFT code, with plane waves and PAW, and any other functional is a single point on that structure, scaled to its own volume but for HSE06 and TASK. The strain lies along the normal, with the plane's lattice held. Every functional's energy is at r²SCAN's constant normal stress, and counts the work done against that, which is most of the strain's effect, so their agreement on it says little. The energy of slip hasn't been checked against measurements. The effect of strain or of carriers hasn't been checked against measurements."}, {"for": ["none"], "about": "r²SCAN relaxed a member in the DFT code, with plane waves and PAW, and any other functional is a single point on that structure, scaled to its own volume but for HSE06 and TASK. The energy of slip hasn't been checked against measurements."}], "members": [{"member": "−3% of normal strain", "r2SCAN": 692.0, "PBEsol": 725.0, "RPBE": 610.0, "LDA": 752.0}, {"member": "none", "r2SCAN": 518.0, "PBEsol": 551.0, "RPBE": 428.0, "LDA": 581.0}, {"member": "+3% of normal strain", "r2SCAN": 376.0, "PBEsol": 411.0, "RPBE": 282.0, "LDA": 442.0}], "agreement": {"margin": 5.0, "all methods": {"on_each_member's_sign": {"agree": 3, "disagree": 0}, "on_each_pair's_order": {"agree": 3, "disagree": 0}}, "PBEsol against r2SCAN": {"on_each_member's_sign": {"agree": 3, "disagree": 0}, "on_each_pair's_order": {"agree": 3, "disagree": 0}, "mean_difference": 33.7, "mean_absolute_difference_as_percent_of_the_mean_size": 6.4, "mean_absolute_difference_in_changes_between_members_as_percent_of_their_mean_size": 0.6}, "RPBE against r2SCAN": {"on_each_member's_sign": {"agree": 3, "disagree": 0}, "on_each_pair's_order": {"agree": 3, "disagree": 0}, "mean_difference": -88.7, "mean_absolute_difference_as_percent_of_the_mean_size": 16.8, "mean_absolute_difference_in_changes_between_members_as_percent_of_their_mean_size": 3.8}, "LDA against r2SCAN": {"on_each_member's_sign": {"agree": 3, "disagree": 0}, "on_each_pair's_order": {"agree": 3, "disagree": 0}, "mean_difference": 63.0, "mean_absolute_difference_as_percent_of_the_mean_size": 11.9, "mean_absolute_difference_in_changes_between_members_as_percent_of_their_mean_size": 1.9}}}, {"quantity": "the highest energy on the path that relaxes sideways, in mJ/m²", "methods_and_checks": [{"for": ["−3% of normal strain", "+3% of normal strain"], "about": "r²SCAN relaxed a member in the DFT code, with plane waves and PAW, and any other functional is a single point on that structure, scaled to its own volume but for HSE06 and TASK. The strain lies along the normal, with the plane's lattice held. Every functional's energy is at r²SCAN's constant normal stress, and counts the work done against that, which is most of the strain's effect, so their agreement on it says little. The energy of slip hasn't been checked against measurements. The effect of strain or of carriers hasn't been checked against measurements."}, {"for": ["none"], "about": "r²SCAN relaxed a member in the DFT code, with plane waves and PAW, and any other functional is a single point on that structure, scaled to its own volume but for HSE06 and TASK. The energy of slip hasn't been checked against measurements."}], "members": [{"member": "−3% of normal strain", "r2SCAN": 376.0, "PBEsol": 382.0, "RPBE": 319.0, "LDA": 405.0}, {"member": "none", "r2SCAN": 290.0, "PBEsol": 295.0, "RPBE": 229.0, "LDA": 318.0}, {"member": "+3% of normal strain", "r2SCAN": 222.0, "PBEsol": 227.0, "RPBE": 161.0, "LDA": 249.0}], "agreement": {"margin": 5.0, "all methods": {"on_each_member's_sign": {"agree": 3, "disagree": 0}, "on_each_pair's_order": {"agree": 3, "disagree": 0}}, "PBEsol against r2SCAN": {"on_each_member's_sign": {"agree": 3, "disagree": 0}, "on_each_pair's_order": {"agree": 3, "disagree": 0}, "mean_difference": 5.33, "mean_absolute_difference_as_percent_of_the_mean_size": 1.8, "mean_absolute_difference_in_changes_between_members_as_percent_of_their_mean_size": 0.6}, "RPBE against r2SCAN": {"on_each_member's_sign": {"agree": 3, "disagree": 0}, "on_each_pair's_order": {"agree": 3, "disagree": 0}, "mean_difference": -59.7, "mean_absolute_difference_as_percent_of_the_mean_size": 20.2, "mean_absolute_difference_in_changes_between_members_as_percent_of_their_mean_size": 2.6}, "LDA against r2SCAN": {"on_each_member's_sign": {"agree": 3, "disagree": 0}, "on_each_pair's_order": {"agree": 3, "disagree": 0}, "mean_difference": 28.0, "mean_absolute_difference_as_percent_of_the_mean_size": 9.5, "mean_absolute_difference_in_changes_between_members_as_percent_of_their_mean_size": 1.3}}}]}